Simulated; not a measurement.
{"formula": "BaMnC", "space_group": "P4/nmm", "property": "magnetic ground state among collinear orders", "method": {"name": "r²SCAN+rVV10", "program": "dft", "known_error": "On metals of V to Ni other than oxides and halides in our tests, it told rightly whether a magnet has a net moment or is an antiferromagnet in 82 of 96, made strong magnets' net moments 14% too large on average, and gave moments to 13 of 22 that have no magnetic order. Its competing phases and elements may have used any of our builds. Put on one zero, their energies agreed within 0.13 meV per atom in nine of ten, but about one magnetic run in fifty ended in another state."}, "notes": ["The moments are spins alone, and a site's is that within a sphere whose radius is about 0.4 of its atom's shortest bond.", "Plain r²SCAN's moments in the antiferromagnetic metals that we tested were about right where the measured ones are large, but 1 to 2 μB too high where those are about 2 μB or less. Plain r²SCAN also gives moments, small or large, to many metals that have no magnetic order."], "caution": "Some of these results are doubtful; see the notes after them.", "structure": {"origin_choice": 2, "cell": {"a": 3.54, "c": 9.76}, "sites": [["Ba", "2c", 0.25, 0.25, 0.2893], ["Mn", "2a", 0.75, 0.25, 0], ["C", "2c", 0.25, 0.25, 0.9028]], "relaxed_in": "r²SCAN+rVV10", "starting_structure": "a guess, made by putting other elements into a known structure and scaling its cell"}, "values": {"magnetic_order": "antiferromagnetic", "kind_of_order_is_decided_in_this_method": true, "net_moment_μB_per_formula_unit": 0.0, "site_moments_μB": {"Ba": [0.09, -0.09], "Mn": [1.99, -1.99], "C": [0.19, -0.19]}, "list_of_orders": [{"order": "the ground state's order (spins opposed in none of the Mn–Mn pairs at 2.50 Å and all at 9.81 Å)", "energy_meV_per_magnetic_atom": -18.6}, {"order": "spins opposed in none of the Mn–Mn pairs at 2.50 Å and half at 9.81 Å", "energy_meV_per_magnetic_atom": -10.4}, {"order": "parallel spins", "energy_meV_per_magnetic_atom": 0}, {"order": "spins opposed in all of the Mn–Mn pairs at 2.50 Å and all at 9.81 Å", "energy_meV_per_magnetic_atom": 118}]}, "ground_state": {"method": "r²SCAN+rVV10", "program": "dft", "energy_above_hull_meV_per_atom": 50}, "notes_on_the_results": {"notes": ["By their coarse meshes of k-points, the list's energies can be several meV off.", "Spins are parallel out to 9.02 Å, and opposed in all of the Mn–Mn pairs at 9.76 Å and in none at 10.01 Å. The spins form alternating (001) layers, 9.8 Å apart.", "This is the lowest state found from 22 collinear starts. The list's distances and energies, per Mn, are from rougher runs with fewer k-points, on the structure relaxed from parallel spins. With the two compared states relaxed and with the full k-points, this state lies 22 meV per Mn below parallel spins. The list leaves out further states, from +119 up."]}}